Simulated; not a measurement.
{"formula": "Y4SnSbTe2", "space_group": "P2/m", "property": "plasma frequency and Fermi velocity", "method": {"name": "r²SCAN+rVV10", "program": "The DFT code and BoltzTraP2 26.3.1", "known_error": "In our tests on 28 metals, its plasma frequencies missed the measured ones by 13% in the median and were mostly too high, most of all in the magnets Fe and FeSn, at 1.7 and 2.6 times the measured."}, "notes": ["BoltzTraP2 interpolated the bands from 666 irreducible k-points. The sums over the Fermi surface are at 300 K, without spin–orbit coupling. The plasma frequency is Drude's, unscreened. All electrons are taken to have one mean free path λ, which isn't calculated. Correlations that make electrons heavier are left out."], "values": {"plasma_frequency_eV": 3.58, "rms_fermi_velocity_1e5_m_per_s": 7.68, "resistivity_times_mean_free_path_1e-16_ohm_m2": 29.8, "lowest_plasma_frequency_eV": 3.51, "highest_plasma_frequency_eV": 3.64, "resistivity_times_mean_free_path_along_best_axis_1e-16_ohm_m2": 29.2, "resistivity_times_mean_free_path_along_worst_axis_1e-16_ohm_m2": 30.8}, "structure": {"cell": {"a": 7.575, "b": 4.37, "c": 7.579, "beta": 109.48}, "sites": [["Y", "2m", 0.2509, 0, 0.7633], ["Y", "2n", 0.2426, 0.5, 0.2363], ["Sn", "1a", 0, 0, 0], ["Sb", "1e", 0.5, 0.5, 0], ["Te", "1f", 0, 0.5, 0.5], ["Te", "1g", 0.5, 0, 0.5]], "relaxed_in": "r²SCAN+rVV10", "starting_structure": "a guess, made by putting other elements into a known structure and scaling its cell"}, "ground_state": {"method": "r²SCAN+rVV10", "program": "dft", "energy_above_hull_meV_per_atom": 1, "magnetic_order": "none"}, "notes_on_the_results": {"notes": ["The plasma frequency is 3.64 eV along b, 3.58 at 2° from the normal to the bc plane and 3.51 at 2° from c, with a root mean square of 3.58. On their own k-mesh, these sums have 0.25 states per eV and atom at the Fermi level.", "The resistivity times λ is 29.2 × 10⁻¹⁶ Ω m² along b, 29.5 at 12° from the normal to the bc plane and 30.8 at 12° from c, with a harmonic mean of 29.8."]}, "run_times": {"this_property": ["r²SCAN+rVV10 single point with band energies, 5 runs (8 atoms, 210 k-points): from 8 s (bands at 100 k-points) to 16 s (bands at 666 k-points) on 16 vCPUs (AMD EPYC), summing to 66 s.", "BoltzTraP2, band interpolation and Boltzmann transport, 3 runs (8 atoms, 3 bands): from 3 s (100 irreducible k-points) to 3 s (666 irreducible k-points) on 4 vCPUs (AMD EPYC), summing to 9 s.", "Together these used 18 vCPU-minutes."]}}